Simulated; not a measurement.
{"formula": "Zr2MnAu", "space_group": "P4/mmm", "property": "plasma frequency and Fermi velocity", "method": {"name": "r²SCAN", "program": "The DFT code and BoltzTraP2 26.3.1", "known_error": "In our tests on 28 metals, its plasma frequencies missed the measured ones by 13% in the median and were mostly too high, most of all in the magnets Fe and FeSn, at 1.7 and 2.6 times the measured."}, "notes": ["BoltzTraP2 interpolated the bands from 252 irreducible k-points. The sums over the Fermi surface are at 300 K, without spin–orbit coupling. The plasma frequency is Drude's, unscreened. All electrons are taken to have one mean free path λ, which isn't calculated. Correlations that make electrons heavier are left out.", "These are the figures of the magnetic order that is given, and can change much with that order.", "The remaining notes are on the crystal's structure and ground state.", "r²SCAN can give a metal moments that are too large, or that the real one lacks, and can choose the wrong order."], "caution": "The crystal's structure or ground state is in some doubt; see the notes after the results.", "values": {"plasma_frequency_eV": 4.88, "rms_fermi_velocity_1e5_m_per_s": 5.33, "resistivity_times_mean_free_path_1e-16_ohm_m2": 11.7, "lowest_plasma_frequency_eV": 4.8, "highest_plasma_frequency_eV": 4.92, "resistivity_times_mean_free_path_along_best_axis_1e-16_ohm_m2": 11.1, "resistivity_times_mean_free_path_along_worst_axis_1e-16_ohm_m2": 13.2, "spin_polarisation_of_current_percent": 39}, "structure": {"cell": {"a": 3.146, "c": 7.82}, "sites": [["Zr", "2g", 0, 0, 0.2434], ["Mn", "1c", 0.5, 0.5, 0], ["Au", "1d", 0.5, 0.5, 0.5]], "relaxed_in": "r²SCAN", "starting_structure": "a guess, made by putting other elements into a known structure and scaling its cell"}, "ground_state": {"method": "r²SCAN", "program": "dft", "energy_above_hull_meV_per_atom": 63, "magnetic_order": "ferrimagnetic"}, "notes_on_the_results": {"notes": ["The plasma frequency is 4.92 eV in the ab plane and 4.80 along c, with a root mean square of 4.88.", "The resistivity times λ is 11.1 × 10⁻¹⁶ Ω m² in the ab plane and 13.2 along c, with a harmonic mean of 11.7.", "The mean plasma frequency is 4.06 eV for the majority spin and 2.70 eV for the minority spin, which add in squares. In these sums the two spins have 0.35 and 0.27 states per eV and atom, with root-mean-square velocities of 5.90 and 4.47 × 10⁵ m/s. With one relaxation time, the current's spin polarisation is 39%, in favour of the majority spin.", "The remaining notes are on the crystal's structure and ground state.", "The crystal's relaxation moved far from the starting structure."]}, "run_times": {"this_property": ["r²SCAN single point with band energies, 3 runs (4 atoms, 3,600 k-points, spin-polarised): from 12 s (bands at 105 k-points) to 16 s (bands at 320 k-points) on 16 vCPUs (AMD EPYC), summing to 42 s.", "BoltzTraP2, band interpolation and Boltzmann transport, 2 runs (4 atoms, 9 bands): 10 s (105 irreducible k-points) and 13 s (252 irreducible k-points) on 4 vCPUs (AMD EPYC).", "Together these used 13 vCPU-minutes."]}}